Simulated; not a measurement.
{"formula": "KLi3GeS4", "space_group": "P-1", "property": "orbital make-up of the electronic states", "method": {"name": "r²SCAN, with Löwdin's projections of the states", "program": "our DFT code", "known_error": "In our tests on 61 crystals, our DFT code and VASP agreed within 0.05 eV on a centre and 1 point on a share nine times in ten, but another choice of orbitals often changes a share by 10 to 60% of itself, and typically moves a centre by 0.1 eV, or by 0.3 for an early metal's d and 0.7 for a metal's p."}, "notes": ["Our DFT code projects the states on free atoms' orbitals, made orthogonal by Löwdin's method, and our own script averages over energy, so counts and shares are approximate.", "A shell's centre is the mean energy of the middle 80% of its filled states, over all its element's atoms, and its marks are the means around their 10% and 90% points. Its count includes its share of the bonds, so a formally empty shell has one too.", "Energies are from the valence-band top, and states are counted down to −17 eV. A shell may have gaps between its marks, so its centre is a mean and needn't be a level. Weight in a distant band can pull a mark far out, and the centre too.", "The shares of the highest filled and the lowest empty state are means over any states that are degenerate with them. Those within 0.3 eV can differ, since a flatter band nearby can outweigh that state.", "The rest of the states lies in shells that aren't named, such as most elements' outer s, or in no orbital, as between the atoms. Most metals' empty p shells aren't projected on, so their neighbours' counts and shares take in part of that weight.", "The remaining notes are on the crystal's structure and ground state.", "The gap in r²SCAN is typically 20 to 30% too narrow, by our tests."], "caution": "The crystal's structure or ground state is in some doubt; see the notes after the results.", "values": {"filled_shells": {"K 3p": {"electrons_per_atom": 6.0, "centre_eV": -12.81, "lower_mark_eV": -13.0, "upper_mark_eV": -12.6}, "Ge 4s": {"electrons_per_atom": 1.2, "centre_eV": -9.42, "lower_mark_eV": -13.3, "upper_mark_eV": -6.4}, "Ge 4p": {"electrons_per_atom": 2.2, "centre_eV": null, "lower_mark_eV": null, "upper_mark_eV": -2.8}, "S 3p": {"electrons_per_atom": 5.0, "centre_eV": -1.45, "lower_mark_eV": -3.8, "upper_mark_eV": -0.3}}, "shares_within_0.3_eV_of_the_valence_band_top_percent": {"S 3p": 98, "the rest": 2}, "shares_within_0.3_eV_of_the_conduction_band_bottom_percent": {"S 3p": 44, "Ge 4s": 30, "Ge 4p": 2, "the rest": 24}, "shares_of_the_highest_filled_state_percent": {"S 3p": 98, "the rest": 1}, "shares_of_the_lowest_empty_state_percent": {"S 3p": 38, "Ge 4s": 26, "Ge 4p": 1, "the rest": 35}}, "structure": {"cell": {"a": 7.321, "b": 9.129, "c": 11.966, "alpha": 83.79, "beta": 77.96, "gamma": 80.81}, "sites": [["K", "2i", 0.018, 0.1243, 0.1325], ["K", "2i", 0.0352, 0.3583, 0.3751], ["Li", "2i", 0.1523, 0.4535, 0.9026], ["Li", "2i", 0.1684, 0.1781, 0.6495], ["Li", "2i", 0.319, 0.8849, 0.401], ["Li", "2i", 0.4241, 0.0425, 0.8793], ["Li", "2i", 0.4493, 0.5432, 0.3836], ["Li", "2i", 0.485, 0.3184, 0.1166], ["Ge", "2i", 0.1615, 0.7004, 0.1535], ["Ge", "2i", 0.4287, 0.7917, 0.6406], ["S", "2i", 0.1348, 0.2031, 0.8581], ["S", "2i", 0.1663, 0.6947, 0.3388], ["S", "2i", 0.1773, 0.9307, 0.5971], ["S", "2i", 0.19, 0.4721, 0.0982], ["S", "2i", 0.3384, 0.5994, 0.7581], ["S", "2i", 0.3612, 0.837, 0.0411], ["S", "2i", 0.3959, 0.311, 0.5154], ["S", "2i", 0.3937, 0.1009, 0.2726]], "relaxed_in": "r²SCAN", "starting_structure": "a guess, made by putting other elements into another crystal's structure, and relaxing or resizing it with learned potentials"}, "ground_state": {"method": "r²SCAN", "program": "our DFT code", "energy_above_hull_meV_per_atom": 1, "magnetic_order": "none"}, "notes_on_the_results": {"notes": ["Part of Ge 4p lies far down, among the s bands, which pull its lower mark down to −11.6 eV, and can pull its centre too, which comes out at −5.72 eV, so neither is given as a value.", "The highest energy at which K 3p holds most of the states is −12.57 eV, and the next band begins 0.85 eV above that.", "The remaining notes are on the crystal's structure and ground state.", "The crystal's relaxation moved far from the starting structure."]}, "run_times": {"this_property": ["Our DFT code, r²SCAN single point with density of states (36 atoms, 36 k-points, 280-point k-mesh for the density of states): 3.6 min on 16 vCPUs (Intel Xeon)."]}}